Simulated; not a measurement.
{"reaction": "InCl3 + SiHCl3 → In(SiCl3)Cl2 + HCl", "what": "Silylation in the gas: the SiCl3 of SiHCl3 takes the place of Cl on In, and that leaves with its H.", "about": "One reaction of two uncharged molecules in the gas. The first is a precursor for atomic layer or chemical vapour deposition, a fragment of one or the product of its earlier exchanges, and the other a co-reactant, etchant, by-product or radical that it may meet. Such reactions run where doses overlap, and are only analogues of those on a surface. The reaction was listed by rule, so the same pair may react faster in another way, and its molecules may never have been made. Each is taken as a monomer, though some, such as BH3 and many of Al's, dimerise. Formulas show which atoms are joined, and no multiple bonds.", "method": {"program": "PySCF 2.15.1, in Gaussian basis sets with density fitting. Elements beyond Kr have scalar-relativistic core potentials, and lighter ones no relativity.", "search": "The learned potential OrbMol-v2 searched each molecule's shapes, conformers and spins. It sought the path from random guesses with the bonds half made, and by drawing the free molecules together, and followed each saddle down on both sides. Isomers of one complex are taken to interconvert freely.", "structures": "The lowest few forms of each molecule and the lowest path's saddles were relaxed in ωB97X-D3(BJ), in def2-TZVP with def2-SVP on C and H. So were that path's intermediates, and the reactants' complex and the deepest one where the potential binds them by over 34 kJ/mol, in one whole spin. That functional also gave the harmonic vibrations (by finite differences), the dipoles, the Mayer bond orders and the Hirshfeld charges, whose free atoms are spherical, spin-restricted Hartree–Fock ones.", "energies": "Single points on those structures in def2-TZVPD, with no counterpoise correction. ωB97M-V is the main method, and each molecule has the spin that is lowest in it. Open shells are unrestricted, and so is a singlet saddle, pair's complex or molecule with a partly filled d shell, where ωB97X-D3(BJ) finds that lower. Those states were tested for stability only in that functional, from which the others start. The d⁰ molecules of Cr, Ru and Os were tested too, unless a doubt says otherwise, but are taken as open shells only where all four functionals prefer that by 8 kJ/mol or more, since exact exchange favours it. Other singlet molecules are restricted and untested. r²SCAN has no exact exchange, and usually puts barriers too low. Spin–orbit coupling is left out, but for the levels of free O, OH and halogen atoms, which are from separate first-order PBE0 runs in our DFT code.", "CCSD(T)": "On restricted Hartree–Fock orbitals with a frozen core, in def2-TZVPP, plus MP2's change on going to def2-QZVPP. It isn't extrapolated to a complete basis. Transition metals' outer s and p shells, and the d shells of Ga to Br and In to I, are correlated in these valence bases with no counterpoise correction, which overbinds their saddles and complexes (by up to 26 kJ/mol, or 39%, in a few tests in MP2).", "thermal_terms": "Ideal gases at 1 bar, of rigid rotors with unscaled harmonic vibrations, each in one conformer. The entropy of modes under about 100 cm⁻¹ is damped by Grimme's formula. All the methods share these terms.", "rates": "Transition-state theory from the free reactants over each saddle, with Eckart's tunnelling. That is in series with their meeting, as hard spheres 5 Å across, and with the products' parting, by detailed balance with such a meeting (or for a single product, with its falling apart at kT/h). They're forward rates, in the limit of high pressure, with any complex in a steady state. An error of 10 kJ/mol changes one eightfold at 300 °C. The shared entropies' error can be tenfold too, and isn't in the spread."}, "known_errors": ["Against measurements on small molecules, ωB97M-V missed three of our five marks. Its reaction enthalpies are off by 7 kJ/mol on average (8%) in 27 cases with no transition metal, which passed, and by 20 (24%) in 14 with one, which missed. Its 16 rates of abstraction are off threefold on average, which passed. Its 12 other rates are off twentyfold, and their changes between like cases by 106%, which missed. The worst are its only two of transition metals: Ti(NMe2)4 with NH3 is ten million times too slow, for no known reason, and Fe(CO)4 with H2, which changes spin, 20,000 times too fast. Its 20 activation energies are off by 7 kJ/mol (42%), which missed. In that order CCSD(T), which lacks that Ti case, is off by 6%, 16%, elevenfold, eightfold and 21%. Four more cases have no calculated rate. Nearly all the rates are of silanes and germanes, and none is of Mo, W, Ru, Rh or Ir, nor of an exchange between centres, a silylation, an addition to an oxo or a transfer of O.", "In 47 random cases with a rate, most of them small, a separate search from other random starts gave one over ten times higher in 1 (2%), by 300,000 times, and over ten times lower in 2.", "DFT refines only the potential's lowest saddle for a stage, unless that fails. "], "molecules": {"InCl3": {"spin": "singlet", "reacting_bonds": ["In–Cl 2.28 Å, order 1.06"], "charges_e": ["In +0.67"], "dipole_D": 0.01, "symmetry_number": 6}, "SiHCl3": {"spin": "singlet", "reacting_bonds": ["H–Si 1.47 Å, order 0.94"], "dipole_D": 0.83, "symmetry_number": 3}, "In(SiCl3)Cl2": {"spin": "singlet", "reacting_bonds": ["In–Si 2.52 Å, order 0.89"], "charges_e": ["In +0.52"], "dipole_D": 2.19, "symmetry_number": 2}, "HCl": {"spin": "singlet", "reacting_bonds": ["H–Cl 1.28 Å, order 0.99"], "dipole_D": 1.26, "symmetry_number": 1}}, "reaction_enthalpy_at_298_K_kJ_mol": {"ωB97M-V": 69.2, "PW6B95-D3(BJ)": 64.6, "PBE0-D3(BJ)": 59.3, "r²SCAN-D4": 67.1, "CCSD(T)": 70.3, "range": "11.0 kJ/mol, 17% of their mean size", "signs": "agree"}, "of_which_zero_point_kJ_mol": -6.3, "reaction_entropy_at_298_K_J_mol_K": -6.1, "ωB97M-V_reaction_free_energy_at_1_bar_kJ_mol": {"100 °C": 72.3, "200 °C": 74.0, "300 °C": 75.8, "400 °C": 77.5}, "paths": [{"whole_spin": "singlet", "tries": 192, "path": "The lowest found. A lower one may exist.", "stages": [{"saddle_between": "the reactants' complex and the products' complex, by descents in DFT", "imaginary_mode_cm-1": "1126i", "enthalpy_over_the_free_reactants_at_298_K_kJ_mol": {"ωB97M-V": 155.1, "PW6B95-D3(BJ)": 142.5, "PBE0-D3(BJ)": 127.5, "r²SCAN-D4": 125.4, "CCSD(T)": 151.4, "range": "29.7 kJ/mol, 21% of their mean size", "signs": "agree"}, "of_which_zero_point_kJ_mol": -8.8, "entropy_at_298_K_J_mol_K": -153.9, "parting": ["In–Cl 2.56 Å, order 0.53", "H–Si 1.90 Å, order 0.32"], "forming": ["In–Si 2.73 Å, order 0.49", "H–Cl 1.56 Å, order 0.47"], "charge_on_the_first_reactants_atoms_e": -0.05, "structure_Å": "In 0.00 0.00 0.00; Cl 1.80 1.58 -0.88; Cl -1.68 -0.12 -1.54; Cl -0.19 0.29 2.26; Cl 3.56 -2.07 0.61; Si 1.92 -1.86 -0.55; H 1.90 0.03 -0.75; Cl 0.45 -3.12 0.16; Cl 2.35 -2.40 -2.46"}], "lowest_complexes_found": [{"what": "the reactants' complex", "enthalpy_over_the_free_reactants_at_298_K_kJ_mol": {"ωB97M-V": -31.5, "PW6B95-D3(BJ)": -29.3, "PBE0-D3(BJ)": -30.3, "r²SCAN-D4": -30.2, "range": "2.2 kJ/mol, 7% of their mean size", "signs": "agree"}, "entropy_at_298_K_J_mol_K": -145.8, "parting": ["In–Cl 2.31 Å, order 0.99", "H–Si 1.46 Å, order 0.93"], "forming": ["In–Si 3.65 Å, order 0.02", "H–Cl 3.12 Å, order 0.00"], "other_bonds_between_the_two": ["In–Cl 2.71 Å, order 0.28"], "charge_on_the_first_reactants_atoms_e": -0.19}]}], "rates": {"°C": [100, 200, 300, 400], "log10_rate_constant_cm3_per_molecule_and_s": {"ωB97M-V": [-35.9, -31.5, -28.5, -26.4], "PW6B95-D3(BJ)": [-34.2, -30.1, -27.4, -25.5], "PBE0-D3(BJ)": [-32.1, -28.4, -26.0, -24.3], "r²SCAN-D4": [-31.8, -28.2, -25.8, -24.1], "CCSD(T)": [-35.4, -31.1, -28.2, -26.2], "range": [4.1, 3.3, 2.7, 2.3]}, "ωB97M-V_log10_chance_per_collision": [-26.3, -21.9, -19.0, -17.0], "ωB97M-V_limited_at_300_°C_by": "a saddle", "ωB97M-V_tunnelling_factor_at_the_highest_saddle": [2.5, 1.7, 1.4, 1.3]}, "run_times": ["search over shapes, conformers and spins, with the learned potential OrbMol-v2, 4 runs (2 to 7 atoms): 10 to 15 s each on 4 vCPUs (AMD EPYC).", "ωB97X-D3(BJ) relaxations and vibrations, and single points in four functionals, in PySCF, 3 runs (4 to 7 atoms): 74 to 597 s each on 8 vCPUs (AMD EPYC, Intel Xeon).", "ωB97X-D3(BJ) relaxations and vibrations, and single points in four functionals, in PySCF (2 atoms): 8 s on 4 vCPUs (AMD EPYC).", "search for a reaction's path, with the learned potential OrbMol-v2, 2 runs (9 atoms): 172 to 433 s each on 16 vCPUs (AMD EPYC).", "ωB97X-D3(BJ) saddle search and vibrations, and single points in four functionals, in PySCF (9 atoms): 1,907 s on 16 vCPUs (AMD EPYC).", "ωB97X-D3(BJ) relaxation of a complex, its vibrations, and single points in four functionals, in PySCF (9 atoms): 766 s on 16 vCPUs (AMD EPYC).", "CCSD(T) in a triple-zeta basis, and MP2 in that and a quadruple-zeta one, in PySCF, 2 runs (7 to 9 atoms): 1,056 to 1,781 s each on 16 vCPUs (AMD EPYC, Intel Xeon).", "CCSD(T) in a triple-zeta basis, and MP2 in that and a quadruple-zeta one, in PySCF (4 atoms): 120 s on 8 vCPUs (AMD EPYC).", "CCSD(T) in a triple-zeta basis, and MP2 in that and a quadruple-zeta one, in PySCF, 2 runs (2 to 5 atoms): 4 to 143 s each on 4 vCPUs (AMD EPYC)."]}